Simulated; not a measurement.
{"series": "Single impacts of Ar at 50 eV on amorphous SiO₂ with 2.1 OSiMe₃ and 2.1 OH per nm², along the normal", "what_changes": "the aim", "about": "These values are gathered from the members' own records, and the series may have further members that aren't given here. A pair of members is compared in the methods that have both. The methods disagree on it if two put it in opposite orders, each by more than any stated margin, and it's otherwise too close to tell if one is within that margin. Signs are counted likewise. A percentage is null where the mean size is within the margin. Agreement between methods doesn't show that they're right.", "quantities": [{"quantity": "the greatest kinetic energy of any of the slab's atoms, in eV", "methods_and_checks": ["Each value is from one trajectory of a neutral atom into a slab at rest, by Born–Oppenheimer dynamics in VASP in the functional that is named. It hasn't been checked against measurements."], "members": [{"member": "a point 0.1 Å from the highest Si atom", "note": "Its own record lists a doubt.", "r²SCAN": 15.98}, {"member": "point 1 of an evenly scattered sequence", "note": "Its own record lists a doubt.", "r²SCAN": 13.46}]}, {"quantity": "the potential energy at the step with the greatest force on the projectile, in eV", "methods_and_checks": ["Single points in VASP on structures from one r²SCAN trajectory for each member, counted from the slab at rest and the projectile far away. All the methods share those structures, and what an impact leaves is partly chance, so their agreement doesn't make a jump between members a trend. No such energy has been checked against a measurement."], "members": [{"member": "a point 0.1 Å from the highest Si atom", "note": "Its own record lists a doubt.", "r²SCAN": 26.32, "r²SCAN+rVV10": 26.18, "PBEsol": 25.46, "RPBE": 26.92}, {"member": "point 1 of an evenly scattered sequence", "note": "Its own record lists a doubt.", "r²SCAN": 11.69, "r²SCAN+rVV10": 11.52, "PBEsol": 11.07, "RPBE": 12.31}], "agreement": {"margin": 0.2, "all methods": {"on_each_member's_sign": {"agree": 2, "disagree": 0}, "on_each_pair's_order": {"agree": 1, "disagree": 0}}, "r²SCAN+rVV10 against r²SCAN": {"on_each_member's_sign": {"agree": 2, "disagree": 0}, "on_each_pair's_order": {"agree": 1, "disagree": 0}, "mean_difference": -0.155, "mean_absolute_difference_as_percent_of_the_mean_size": 0.8, "mean_absolute_difference_in_changes_between_members_as_percent_of_their_mean_size": 0.2}, "PBEsol against r²SCAN": {"on_each_member's_sign": {"agree": 2, "disagree": 0}, "on_each_pair's_order": {"agree": 1, "disagree": 0}, "mean_difference": -0.74, "mean_absolute_difference_as_percent_of_the_mean_size": 3.9, "mean_absolute_difference_in_changes_between_members_as_percent_of_their_mean_size": 1.6}, "RPBE against r²SCAN": {"on_each_member's_sign": {"agree": 2, "disagree": 0}, "on_each_pair's_order": {"agree": 1, "disagree": 0}, "mean_difference": 0.61, "mean_absolute_difference_as_percent_of_the_mean_size": 3.2, "mean_absolute_difference_in_changes_between_members_as_percent_of_their_mean_size": 0.1}}}]}